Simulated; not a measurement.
{"material": "Fm-3m HfB₁₂(110) on P2₁/c Mg₃P₂O₈(011)", "family": "metals on semiconductors and insulators", "design": {"substrate": "Mg3P2O8", "film": "HfB12", "fit": 1}, "method": "One abrupt interface between two stoichiometric slabs in vacuum, at 0 K, with the film strained to the substrate. Indices are on the axes of each space group's standard setting. Each crystal was relaxed beforehand in r²SCAN+rVV10 in VASP. The learned potential PET-MAD ranked its faces and endings, and with D3 chose the arrangement, and but for magnetic metals and some other magnets set the film's thinning and inner displacements and each slab's far face, which DFT holds as they are. r²SCAN+rVV10 in our DFT code (PAW, 480 eV, dipole correction) relaxed up to 6 Å on each side of the interface, and the same atoms of each slab alone, for up to three pairs of endings. The values are those of the pair with the highest work of separation less the cost of its two cuts, which is the potential's less what the bare slabs gain in DFT. Band edges are those of the unstrained bulk crystals in HSE06, plus any spin–orbit shift from r²SCAN in VASP, lined up by the atoms' potentials in each slab's middle, and followed to the interface along any field there.", "check_against_measurements": {"summary": "The barriers were compared with published measurements on 249 pairs, whatever face was measured and with a pair's two barriers related by its measured gap, and were 0.45 eV off for electrons and 0.53 for holes (root mean square), with the largest misses on wide gaps. Their differences between two substrates under one metal beat predicting none, though for electrons only narrowly without the gaps of over 5 eV, but those between two metals on one substrate didn't: they were 0.44 eV off against 0.38, though 70% of those measured at 0.2 eV or more had the right sign. The works were compared with those of 62 pairs, mostly from liquid drops on ceramics or glass and then raised by 28% (the median by which the solid metals' calculated surface energies exceed their liquids' measured surface tensions), and were 0.76 J/m² too high on average, most of all on nitrides, SiC and diamond, and their differences were worse than predicting none (1.04 against 0.54 J/m²). The dipole is unchecked. Where two metals' barriers were calculated to differ by 0.65 eV or more, the measured difference was typically a third of that, so a ranking of metals is the calculation's, and may not hold in real contacts. The 25 electron barriers that were calculated at 0.6 eV or less, with 1.5 eV or more for holes, were 0.5 eV too low on average. About a fifth of the library was added after this comparison: most of its magnets, ordered alloys and semimetals, every crystal of over 24 atoms, and those with Pr, Nd or a noble gas. Eleven electron barriers with those metals, seven of them Cr's, were then 0.77 eV off, or 0.43 without Cr on BN, which was 2.2 eV too low. Three more were stopped unfinished.", "properties": {"electron barrier": {"bar": "missed, with an error in a change of substrate of 0.63 eV, against a bar of 0.40 and 1.31 for predicting no change", "least_change_taken_as_resolved": "0.65 eV"}, "hole barrier": {"bar": "missed, with an error in a change of substrate of 0.80 eV, against a bar of 0.40 and 1.71 for predicting no change", "least_change_taken_as_resolved": "0.8 eV"}}, "failed": {"a barrier's change between two metals on one substrate": "an error of 0.44 eV, against a bar of 0.40 and 0.38 for predicting no change", "work of separation": "an error in a change of 1.04 J/m², against a bar of 0.45 and 0.54 for predicting no change"}}, "known_limit": "Against measurements of liquid metals on crystals with a gap, this method's works of separation did worse than predicting no change. They are those of ideal, clean faces, and can be many times the measured ones, above all on diamond, SiC and nitrides.", "warnings": ["Only those faces of Mg₃P₂O₈ that have small cells were tried, so it may have one of lower energy.", "Nothing tests how far the two crystals would react in time, or whether this interface could be grown. Other faces, endings or oxygen contents can give very different values."], "substrate": {"formula": "Mg3P2O8", "space_group": "P2_1/c", "lattice_lengths_A": [5.07, 8.137, 8.786], "face": "(011)", "cells_in_the_ending": 1, "outer_planes_before_relaxing": "O, MgO at 1.0 Å, P at 1.3 Å, O₂ at 1.8 Å", "on_the_relaxed_bare_face": "each element's outermost atom lies at a depth of 0.0 Å for O, 0.9 Å for Mg and 1.2 Å for P", "hse06_gap_eV": 7.24, "r2scan_rvv10_gap_without_spin_orbit_coupling_eV": 5.93, "spin_orbit_coupling_included": false, "bare_ionisation_energy_eV": 9.14, "bare_electron_affinity_eV": 1.9}, "film": {"formula": "HfB12", "space_group": "Fm-3m", "lattice_lengths_A": [7.364, 7.364, 7.364], "face": "(110)", "cells_in_the_ending": 1, "outer_planes_before_relaxing": "HfB₂, B₅ at 0.9 Å, B₅ at 1.7 Å, HfB₂ at 2.6 Å", "on_the_relaxed_bare_face": "each element's outermost atom lies at a depth of 0.0 Å for B and 0.1 Å for Hf", "note": "The lattice lengths are the unstrained crystal's, and the bare levels the strained film's.", "bare_work_function_eV": 4.31}, "fit": "3 cells of HfB₁₂(110) on 2 of Mg₃P₂O₈(011), with [1-10] along [100], in 112.3 Å² and 364 atoms; the film is strained by +1.6% and −3.9% in the plane and +0.2% along its normal", "values": {"electron_barrier_eV": 2.93, "hole_barrier_eV": 4.32, "work_of_separation_J_per_m2": 0.82, "shortest_distance_across_A": 2.05, "interface_dipole_eV": -0.51}, "standard_errors": {}, "definitions": {"electron_barrier_eV": "The substrate's conduction edge less the Fermi level.", "hole_barrier_eV": "The Fermi level less the substrate's valence edge.", "work_of_separation_J_per_m2": "The energy to part the interface into two relaxed slabs, with the film still strained.", "shortest_distance_across_A": "The shortest distance between an atom of the substrate and one of the film.", "interface_dipole_eV": "How far joining raises the film's levels against the substrate's, from where a common vacuum level puts them."}, "search": ["the learned potential PET-MAD, with D3's dispersion, relaxed 30 placings of 3 pairs of endings, and has a work of separation of 0.88 J/m² for this one", "Mg₃P₂O₈ ends, before relaxing and in one cell of its face, in O, MgO at 1.0 Å, P at 1.3 Å, O₂ at 1.8 Å", "HfB₁₂ ends, before relaxing and in one cell of its face, in HfB₂, B₅ at 0.9 Å, B₅ at 1.7 Å, HfB₂ at 2.6 Å"], "other_endings": ["in the same DFT with HfB₁₂ ending in B₅, B₅ at 0.9 Å, HfB₂ at 1.8 Å, B₅ at 2.6 Å, which ranks 0.08 J/m² behind: electron barrier 3.00 eV, hole barrier 4.24 eV, dipole +0.26 eV and work of separation 0.77 J/m², with a bare work function of 5.16 eV for HfB₁₂ and B–O nearest across (its joined cell's furthest atom, of B, moved 1.11 Å)", "in the same DFT with HfB₁₂ ending in B₅, HfB₂ at 0.9 Å, B₅ at 1.8 Å, B₅ at 2.6 Å, which ranks 0.69 J/m² behind: electron barrier 3.23 eV, hole barrier 4.01 eV, dipole +0.40 eV and work of separation 0.43 J/m², with a bare work function of 5.52 eV for HfB₁₂ and B–O nearest across (its joined cell's furthest atom, of B, moved 1.58 Å; less sure, for a rearranged joined cell and a rearranged bare slab)"], "bonding": "shortest distance across 2.05 Å (Hf–O, the film's atom first); contacts within 1.17 times their covalent radii and 0.7 Å of both atoms' shortest: Hf–O 1.8 per nm² at 2.05–2.07 Å, B–Mg 2.7 per nm² at 2.46–2.61 Å", "structure": {"cell_A": [[5.07, 0.0, 0.0], [-1.041, 22.155, 0.0], [0.0, 0.0, 48.0]], "symbols": "O Mg O P O O Mg O O O O P Mg Mg P O O O O Mg O O O P O Mg Mg O P O O O Mg O O O O P Mg Mg P O O O O Mg O O O P O Mg Mg O P O O O Mg O O O O P Mg Mg P O O O O Mg O O O P O Mg Mg O P O O O Mg O O O O P Mg Mg P O O O O Mg O O P O Mg O O Mg O P O O Mg O O O O P Mg Mg P O O O O Mg O O O P O Mg Mg O P O O O Mg O O O O P Mg Mg P O O O O Mg O O O P O Mg Mg O P O O O Mg O O O O P Mg Mg P O O O O Mg O O O P O Mg Mg O P O O O Mg O O O O P Mg Mg P O O O O Mg O O P O Mg O B B B B B B B B B B Hf B B B B B B B B B B B B Hf B B B B B B B B B B B B Hf B B B B B B B B B B B B Hf B B B B B B B B B B B B Hf B B B B B B B B B B B B Hf B B B B B B B B B B B B Hf B B B B B B B B B B B B Hf B B B B B B B B B B B B Hf B B B B B B B B B B B B Hf B B B B B B B B B B B B Hf B B B B B B B B B B B B Hf B B", "substrate_atoms": 208, "positions_from_the_learned_potential_A": [[1.07, 3.24, 7.01], [4.54, 2.6, 7.94], [1.57, 5.57, 7.96], [1.59, 4.06, 8.19], [3.04, 3.65, 8.58], [4.35, 0.88, 8.74], [0.91, 6.88, 9.11], [0.62, 3.67, 9.35], [4.2, 6.22, 9.8], [-0.21, 8.54, 9.8], [2.36, 8.02, 9.83], [4.37, 0.79, 10.26], [4.02, 4.17, 10.36], [1.25, 9.69, 10.53], [3.75, 7.59, 10.32], [0.72, 0.41, 10.75], [2.83, 10.84, 10.81], [3.89, 2.12, 10.93], [2.43, 4.83, 11.48], [2.19, 1.36, 11.69], [3.72, 7.57, 11.87], [-0.02, 4.79, 12.16], [1.09, 9.29, 12.47], [1.41, 4.38, 12.54], [1.44, 2.86, 12.73], [3.58, 5.83, 12.91], [4.47, 8.62, 13.33], [2.08, 0.48, 13.53], [1.58, 10.04, 13.73], [1.91, 5.09, 13.83], [2.99, 9.63, 14.13], [4.35, 6.91, 14.36], [1.31, 1.98, 14.52], [0.55, 9.62, 14.79], [4.71, 1.15, 15.31], [0.16, 3.51, 15.41], [2.79, 2.85, 15.47], [4.37, 6.84, 15.89], [4.03, 10.2, 15.9], [1.75, 4.66, 15.9], [4.2, 2.49, 15.91], [0.72, 6.47, 16.33], [3.35, 5.81, 16.39], [3.87, 8.17, 16.49], [2.43, 10.78, 17.01], [2.19, 7.34, 17.28], [4.23, 2.41, 17.44], [-0.01, 10.77, 17.67], [1.6, 4.23, 17.97], [1.41, 10.36, 18.07], [1.43, 8.84, 18.27], [4.11, 0.71, 18.46], [-0.08, 3.51, 18.86], [2.08, 6.46, 19.05], [2.1, 4.94, 19.25], [1.91, 11.07, 19.35], [3.51, 4.53, 19.65], [4.87, 1.81, 19.88], [1.31, 7.96, 20.04], [1.07, 4.52, 20.31], [4.71, 7.13, 20.83], [0.16, 9.49, 20.93], [2.79, 8.83, 20.99], [4.9, 1.74, 21.41], [4.55, 5.1, 21.42], [1.75, 10.64, 21.42], [4.2, 8.46, 21.43], [1.24, 1.37, 21.85], [3.87, 0.71, 21.91], [4.39, 3.07, 22.01], [2.95, 5.68, 22.53], [2.72, 2.24, 22.8], [4.23, 8.39, 22.96], [0.51, 5.67, 23.19], [1.6, 10.21, 23.49], [1.93, 5.26, 23.59], [1.95, 3.74, 23.79], [4.11, 6.69, 23.99], [-0.1, 9.49, 24.39], [2.6, 1.37, 24.58], [2.06, 10.93, 24.77], [2.44, 6.01, 24.85], [3.46, 10.47, 25.18], [-0.15, 7.75, 25.46], [1.97, 2.89, 25.67], [0.96, 10.55, 25.76], [0.25, 2.15, 26.39], [0.82, 4.49, 26.58], [3.44, 3.87, 26.6], [-0.1, 7.7, 27.0], [4.99, 0.16, 26.89], [2.4, 5.64, 26.82], [4.85, 3.46, 27.1], [1.33, 7.34, 27.46], [3.88, 6.77, 27.55], [4.59, 9.07, 27.58], [3.22, 0.76, 27.64], [2.69, 8.67, 28.11], [4.87, 3.38, 28.61], [0.87, 0.61, 28.67], [2.38, 0.34, 28.83], [2.01, 9.73, 29.82], [4.87, 1.86, 29.78], [2.85, 1.35, 29.98], [0.55, 14.32, 7.01], [4.02, 13.68, 7.94], [1.05, 16.64, 7.96], [1.07, 15.14, 8.19], [2.51, 14.72, 8.58], [3.83, 11.95, 8.74], [0.39, 17.95, 9.11], [0.09, 14.75, 9.35], [3.68, 17.3, 9.8], [-0.74, 19.62, 9.8], [1.84, 19.09, 9.83], [3.85, 11.87, 10.26], [3.5, 15.25, 10.36], [0.73, 20.77, 10.53], [3.23, 18.67, 10.32], [0.2, 11.48, 10.75], [2.31, 21.92, 10.81], [3.36, 13.2, 10.93], [1.91, 15.9, 11.48], [1.67, 12.43, 11.69], [3.2, 18.64, 11.87], [-0.54, 15.87, 12.16], [0.57, 20.37, 12.47], [0.89, 15.46, 12.54], [0.92, 13.94, 12.73], [3.06, 16.9, 12.91], [3.95, 19.69, 13.33], [1.56, 11.56, 13.53], [1.06, 21.11, 13.73], [1.39, 16.17, 13.83], [2.47, 20.71, 14.13], [3.83, 17.99, 14.36], [0.79, 13.06, 14.52], [0.03, 20.7, 14.79], [4.19, 12.23, 15.31], [-0.36, 14.59, 15.41], [2.27, 13.93, 15.47], [3.85, 17.91, 15.89], [3.51, 21.28, 15.9], [1.23, 15.74, 15.9], [3.68, 13.56, 15.91], [0.2, 17.55, 16.33], [2.83, 16.89, 16.39], [3.35, 19.25, 16.49], [1.91, 21.86, 17.01], [1.67, 18.42, 17.28], [3.71, 13.49, 17.44], [-0.53, 21.85, 17.67], [1.08, 15.31, 17.97], [0.89, 21.44, 18.07], [0.91, 19.92, 18.27], [3.59, 11.79, 18.46], [-0.6, 14.59, 18.86], [1.56, 17.54, 19.05], [1.58, 16.01, 19.25], [1.39, 22.14, 19.35], [2.99, 15.61, 19.65], [4.35, 12.89, 19.88], [0.79, 19.03, 20.04], [0.55, 15.6, 20.31], [4.19, 18.2, 20.83], [-0.36, 20.57, 20.93], [2.27, 19.91, 20.99], [4.37, 12.81, 21.41], [4.03, 16.18, 21.42], [1.23, 21.72, 21.42], [3.68, 19.54, 21.43], [0.72, 12.45, 21.85], [3.35, 11.79, 21.91], [3.87, 14.15, 22.01], [2.43, 16.76, 22.53], [2.19, 13.32, 22.8], [3.71, 19.46, 22.96], [-0.01, 16.75, 23.19], [1.08, 21.29, 23.49], [1.41, 16.34, 23.59], [1.43, 14.82, 23.79], [3.59, 17.76, 23.99], [-0.61, 20.56, 24.41], [2.08, 12.46, 24.6], [1.56, 22.0, 24.78], [1.91, 17.07, 24.87], [2.97, 21.57, 25.17], [-0.75, 18.82, 25.48], [1.3, 13.95, 25.64], [0.51, 21.57, 25.82], [-0.39, 13.13, 26.52], [0.15, 15.5, 26.49], [2.77, 14.85, 26.72], [-0.78, 18.81, 27.02], [4.51, 11.08, 26.97], [1.72, 16.69, 26.82], [4.23, 14.49, 27.16], [0.61, 18.39, 27.53], [3.19, 17.85, 27.55], [3.84, 20.18, 27.56], [2.62, 10.7, 27.73], [2.07, 19.52, 28.29], [4.38, 14.49, 28.66], [0.44, 11.5, 28.81], [1.92, 11.14, 29.02], [1.56, 21.06, 29.23], [-0.59, 12.95, 29.84], [2.66, 12.26, 29.66], [4.29, 9.22, 40.92], [1.66, 6.98, 40.86], [3.41, 4.71, 40.94], [1.98, 3.93, 40.99], [3.26, 6.36, 40.93], [0.62, 8.23, 40.5], [4.29, 3.34, 40.2], [0.93, 2.76, 40.57], [3.93, 7.76, 40.26], [1.98, 5.46, 40.22], [-0.18, 5.6, 39.11], [1.46, 9.25, 39.37], [3.13, 9.23, 39.57], [2.27, 5.55, 38.51], [4.14, 3.11, 38.47], [0.6, 8.0, 38.53], [3.94, 7.97, 38.5], [0.78, 3.14, 38.65], [3.25, 4.29, 37.66], [1.43, 6.83, 37.64], [3.16, 6.79, 37.65], [1.51, 4.26, 37.66], [-0.34, 9.25, 37.65], [2.18, 9.24, 36.77], [4.07, 5.56, 36.77], [0.63, 5.53, 36.77], [-0.4, 9.2, 35.96], [1.43, 6.77, 35.86], [3.27, 4.3, 35.88], [1.54, 4.32, 35.87], [3.17, 6.78, 35.87], [0.52, 7.95, 35.11], [4.14, 3.11, 35.09], [0.79, 3.14, 35.02], [3.89, 7.94, 34.96], [2.4, 5.55, 34.93], [-0.14, 5.43, 34.35], [1.22, 9.21, 34.2], [2.87, 9.2, 34.26], [2.53, 5.61, 33.19], [4.19, 3.09, 33.28], [0.34, 7.87, 33.38], [3.68, 8.18, 33.14], [0.87, 3.1, 33.25], [3.32, 4.26, 32.39], [1.21, 6.72, 32.47], [2.82, 7.03, 32.12], [1.61, 4.28, 32.24], [-0.26, 9.21, 32.43], [1.95, 9.3, 31.84], [3.93, 5.86, 31.82], [0.36, 5.25, 31.73], [4.64, 1.83, 40.92], [0.97, 21.75, 40.86], [2.72, 19.48, 40.94], [1.29, 18.7, 40.99], [2.57, 21.13, 40.93], [0.96, 0.85, 40.5], [3.59, 18.11, 40.2], [0.24, 17.53, 40.57], [4.28, 0.38, 40.26], [1.29, 20.23, 40.22], [-0.88, 20.37, 39.11], [1.81, 1.87, 39.37], [3.47, 1.84, 39.57], [1.57, 20.32, 38.51], [3.45, 17.88, 38.47], [0.94, 0.61, 38.53], [4.28, 0.58, 38.5], [0.09, 17.91, 38.65], [2.55, 19.06, 37.66], [0.74, 21.6, 37.64], [2.47, 21.56, 37.65], [0.82, 19.03, 37.66], [0.0, 1.87, 37.65], [2.52, 1.85, 36.77], [3.37, 20.33, 36.77], [-0.06, 20.3, 36.77], [0.01, 1.87, 35.96], [0.72, 21.58, 35.88], [2.55, 19.09, 35.87], [0.81, 19.07, 35.87], [2.45, 21.55, 35.87], [0.91, 0.62, 35.08], [3.44, 17.9, 35.11], [0.06, 17.94, 34.96], [4.25, 0.61, 35.07], [1.6, 20.32, 34.95], [-0.94, 20.49, 34.34], [1.72, 1.89, 34.26], [3.36, 1.85, 34.24], [1.49, 20.28, 33.22], [3.57, 17.95, 33.36], [0.92, 0.66, 33.28], [4.26, 0.65, 33.29], [0.23, 17.69, 33.18], [2.69, 19.05, 32.4], [0.79, 21.66, 32.44], [2.48, 21.59, 32.37], [1.06, 18.87, 32.22], [0.02, 1.88, 32.29], [2.56, 1.83, 31.94], [3.53, 20.42, 31.84], [0.1, 20.19, 31.95], [3.95, 16.6, 40.92], [1.32, 14.37, 40.86], [3.06, 12.09, 40.94], [1.64, 11.31, 40.99], [2.91, 13.75, 40.93], [0.27, 15.62, 40.5], [3.94, 10.73, 40.2], [0.59, 10.15, 40.57], [3.59, 15.15, 40.26], [1.64, 12.85, 40.22], [-0.53, 12.99, 39.11], [1.11, 16.64, 39.37], [2.78, 16.61, 39.57], [1.92, 12.93, 38.51], [3.8, 10.5, 38.47], [0.25, 15.38, 38.53], [3.59, 15.35, 38.5], [0.44, 10.52, 38.65], [2.9, 11.68, 37.66], [1.09, 14.22, 37.64], [2.82, 14.17, 37.65], [1.17, 11.65, 37.66], [-0.69, 16.64, 37.65], [1.83, 16.62, 36.77], [3.72, 12.94, 36.77], [0.29, 12.91, 36.77], [-0.65, 16.64, 35.94], [1.06, 14.16, 35.83], [2.9, 11.68, 35.87], [1.18, 11.66, 35.89], [2.8, 14.17, 35.88], [0.19, 15.33, 34.98], [3.74, 10.44, 35.08], [0.4, 10.47, 35.09], [3.55, 15.39, 35.07], [2.0, 12.93, 34.93], [-0.49, 12.69, 34.4], [1.05, 16.66, 34.29], [2.69, 16.65, 34.24], [1.99, 12.99, 33.16], [3.7, 10.31, 33.24], [0.24, 15.63, 33.17], [3.58, 15.42, 33.3], [0.37, 10.5, 33.34], [2.83, 11.56, 32.46], [1.11, 14.42, 32.26], [2.74, 14.37, 32.3], [1.16, 11.64, 32.42], [4.24, 16.69, 32.33], [1.98, 16.67, 32.0], [3.65, 13.01, 32.16], [0.26, 13.0, 32.07]], "relaxed_positions_A": [[1.07, 3.24, 7.01], [4.54, 2.6, 7.94], [1.57, 5.57, 7.96], [1.59, 4.06, 8.19], [3.04, 3.65, 8.58], [4.35, 0.88, 8.74], [0.91, 6.88, 9.11], [0.62, 3.67, 9.35], [4.2, 6.22, 9.8], [-0.21, 8.54, 9.8], [2.36, 8.02, 9.83], [4.37, 0.79, 10.26], [4.02, 4.17, 10.36], [1.25, 9.69, 10.53], [3.75, 7.59, 10.32], [0.72, 0.41, 10.75], [2.83, 10.84, 10.81], [3.89, 2.12, 10.93], [2.43, 4.83, 11.48], [2.19, 1.36, 11.69], [3.72, 7.57, 11.87], [-0.02, 4.79, 12.16], [1.09, 9.29, 12.47], [1.41, 4.38, 12.54], [1.44, 2.86, 12.73], [3.58, 5.83, 12.91], [4.47, 8.62, 13.33], [2.08, 0.48, 13.53], [1.58, 10.04, 13.73], [1.91, 5.09, 13.83], [2.99, 9.63, 14.13], [4.35, 6.91, 14.36], [1.31, 1.98, 14.52], [0.55, 9.62, 14.79], [4.71, 1.15, 15.31], [0.16, 3.51, 15.41], [2.79, 2.85, 15.47], [4.37, 6.84, 15.89], [4.03, 10.2, 15.9], [1.75, 4.66, 15.9], [4.2, 2.49, 15.91], [0.72, 6.47, 16.33], [3.35, 5.81, 16.39], [3.87, 8.17, 16.49], [2.43, 10.78, 17.01], [2.19, 7.34, 17.28], [4.23, 2.41, 17.44], [-0.01, 10.77, 17.67], [1.6, 4.23, 17.97], [1.41, 10.36, 18.07], [1.43, 8.84, 18.27], [4.11, 0.71, 18.46], [-0.08, 3.51, 18.86], [2.08, 6.46, 19.05], [2.1, 4.94, 19.25], [1.91, 11.07, 19.35], [3.51, 4.53, 19.65], [4.87, 1.81, 19.88], [1.31, 7.96, 20.04], [1.07, 4.52, 20.31], [4.71, 7.13, 20.83], [0.16, 9.49, 20.93], [2.79, 8.83, 20.99], [4.9, 1.74, 21.41], [4.55, 5.1, 21.42], [1.75, 10.64, 21.42], [4.2, 8.46, 21.43], [1.24, 1.37, 21.85], [3.87, 0.71, 21.91], [4.39, 3.07, 22.01], [2.95, 5.68, 22.53], [2.72, 2.24, 22.8], [4.23, 8.39, 22.96], [0.51, 5.67, 23.19], [1.6, 10.21, 23.49], [1.93, 5.26, 23.59], [1.95, 3.74, 23.79], [4.11, 6.69, 23.99], [-0.11, 9.49, 24.4], [2.6, 1.37, 24.59], [2.06, 10.93, 24.77], [2.43, 6.0, 24.86], [3.45, 10.46, 25.19], [-0.16, 7.75, 25.46], [1.96, 2.9, 25.67], [0.95, 10.55, 25.76], [0.24, 2.14, 26.39], [0.82, 4.48, 26.59], [3.43, 3.87, 26.6], [-0.11, 7.7, 27.0], [5.0, 0.15, 26.89], [2.38, 5.66, 26.84], [4.84, 3.46, 27.1], [1.33, 7.37, 27.46], [3.89, 6.74, 27.55], [4.57, 9.07, 27.58], [3.24, 0.74, 27.66], [2.66, 8.72, 28.12], [4.84, 3.35, 28.61], [0.89, 0.61, 28.68], [2.39, 0.32, 28.84], [2.0, 9.81, 29.81], [4.86, 1.85, 29.78], [2.88, 1.31, 30.01], [0.55, 14.32, 7.01], [4.02, 13.68, 7.94], [1.05, 16.64, 7.96], [1.07, 15.14, 8.19], [2.51, 14.72, 8.58], [3.83, 11.95, 8.74], [0.39, 17.95, 9.11], [0.09, 14.75, 9.35], [3.68, 17.3, 9.8], [-0.74, 19.62, 9.8], [1.84, 19.09, 9.83], [3.85, 11.87, 10.26], [3.5, 15.25, 10.36], [0.73, 20.77, 10.53], [3.23, 18.67, 10.32], [0.2, 11.48, 10.75], [2.31, 21.92, 10.81], [3.36, 13.2, 10.93], [1.91, 15.9, 11.48], [1.67, 12.43, 11.69], [3.2, 18.64, 11.87], [-0.54, 15.87, 12.16], [0.57, 20.37, 12.47], [0.89, 15.46, 12.54], [0.92, 13.94, 12.73], [3.06, 16.9, 12.91], [3.95, 19.69, 13.33], [1.56, 11.56, 13.53], [1.06, 21.11, 13.73], [1.39, 16.17, 13.83], [2.47, 20.71, 14.13], [3.83, 17.99, 14.36], [0.79, 13.06, 14.52], [0.03, 20.7, 14.79], [4.19, 12.23, 15.31], [-0.36, 14.59, 15.41], [2.27, 13.93, 15.47], [3.85, 17.91, 15.89], [3.51, 21.28, 15.9], [1.23, 15.74, 15.9], [3.68, 13.56, 15.91], [0.2, 17.55, 16.33], [2.83, 16.89, 16.39], [3.35, 19.25, 16.49], [1.91, 21.86, 17.01], [1.67, 18.42, 17.28], [3.71, 13.49, 17.44], [-0.53, 21.85, 17.67], [1.08, 15.31, 17.97], [0.89, 21.44, 18.07], [0.91, 19.92, 18.27], [3.59, 11.79, 18.46], [-0.6, 14.59, 18.86], [1.56, 17.54, 19.05], [1.58, 16.01, 19.25], [1.39, 22.14, 19.35], [2.99, 15.61, 19.65], [4.35, 12.89, 19.88], [0.79, 19.03, 20.04], [0.55, 15.6, 20.31], [4.19, 18.2, 20.83], [-0.36, 20.57, 20.93], [2.27, 19.91, 20.99], [4.37, 12.81, 21.41], [4.03, 16.18, 21.42], [1.23, 21.72, 21.42], [3.68, 19.54, 21.43], [0.72, 12.45, 21.85], [3.35, 11.79, 21.91], [3.87, 14.15, 22.01], [2.43, 16.76, 22.53], [2.19, 13.32, 22.8], [3.71, 19.46, 22.96], [-0.01, 16.75, 23.19], [1.08, 21.29, 23.49], [1.41, 16.34, 23.59], [1.43, 14.82, 23.79], [3.59, 17.76, 23.99], [-0.61, 20.55, 24.41], [2.08, 12.46, 24.6], [1.56, 22.0, 24.78], [1.9, 17.07, 24.87], [2.98, 21.57, 25.17], [-0.76, 18.81, 25.49], [1.3, 13.95, 25.65], [0.51, 21.56, 25.82], [-0.41, 13.14, 26.51], [0.13, 15.51, 26.49], [2.75, 14.85, 26.74], [-0.79, 18.81, 27.03], [4.49, 11.09, 26.98], [1.7, 16.69, 26.82], [4.21, 14.5, 27.15], [0.6, 18.39, 27.55], [3.18, 17.86, 27.57], [3.83, 20.18, 27.56], [2.6, 10.75, 27.71], [2.06, 19.51, 28.29], [4.39, 14.48, 28.65], [0.4, 11.54, 28.79], [1.89, 11.2, 29.0], [1.55, 21.04, 29.26], [-0.62, 12.96, 29.89], [2.62, 12.36, 29.6], [4.32, 9.2, 41.01], [1.69, 6.97, 40.94], [3.44, 4.69, 41.02], [2.01, 3.91, 41.08], [3.28, 6.34, 41.01], [0.64, 8.22, 40.58], [4.31, 3.32, 40.29], [0.96, 2.75, 40.65], [3.96, 7.75, 40.34], [2.01, 5.45, 40.3], [-0.16, 5.59, 39.19], [1.49, 9.24, 39.45], [3.15, 9.21, 39.65], [2.29, 5.53, 38.6], [4.17, 3.1, 38.55], [0.62, 7.98, 38.61], [3.96, 7.95, 38.58], [0.81, 3.12, 38.73], [3.27, 4.28, 37.74], [1.46, 6.82, 37.72], [3.19, 6.77, 37.73], [1.54, 4.25, 37.74], [-0.32, 9.24, 37.73], [2.2, 9.22, 36.85], [4.09, 5.54, 36.85], [0.66, 5.51, 36.85], [-0.35, 9.19, 36.04], [1.46, 6.76, 35.95], [3.27, 4.28, 35.96], [1.53, 4.3, 35.94], [3.19, 6.76, 35.94], [0.54, 7.93, 35.18], [4.13, 3.09, 35.17], [0.78, 3.13, 35.09], [3.9, 7.93, 35.03], [2.39, 5.53, 35.0], [-0.15, 5.46, 34.48], [1.21, 9.2, 34.22], [2.86, 9.19, 34.3], [2.49, 5.58, 33.26], [4.21, 3.07, 33.36], [0.32, 7.83, 33.45], [3.68, 8.18, 33.19], [0.87, 3.07, 33.3], [3.38, 4.28, 32.46], [1.17, 6.64, 32.52], [2.82, 7.0, 32.22], [1.65, 4.22, 32.29], [-0.23, 9.18, 32.45], [1.96, 9.34, 31.83], [3.96, 5.88, 31.89], [0.37, 5.16, 31.8], [4.67, 1.82, 41.01], [1.0, 21.74, 40.94], [2.74, 19.46, 41.02], [1.31, 18.68, 41.08], [2.59, 21.11, 41.01], [0.99, 0.83, 40.58], [3.62, 18.09, 40.29], [0.26, 17.52, 40.65], [4.31, 0.36, 40.34], [1.31, 20.22, 40.3], [-0.85, 20.36, 39.19], [1.83, 1.85, 39.45], [3.5, 1.83, 39.65], [1.6, 20.3, 38.6], [3.47, 17.87, 38.55], [0.97, 0.6, 38.61], [4.31, 0.57, 38.58], [0.12, 17.89, 38.73], [2.58, 19.05, 37.74], [0.76, 21.59, 37.72], [2.5, 21.54, 37.73], [0.84, 19.02, 37.74], [0.03, 1.85, 37.73], [2.55, 1.84, 36.85], [3.4, 20.31, 36.85], [-0.04, 20.28, 36.85], [0.03, 1.86, 36.04], [0.75, 21.57, 35.97], [2.57, 19.07, 35.96], [0.84, 19.04, 35.96], [2.48, 21.54, 35.95], [0.92, 0.6, 35.17], [3.49, 17.88, 35.2], [0.11, 17.92, 35.01], [4.26, 0.59, 35.13], [1.62, 20.29, 35.03], [-0.91, 20.45, 34.46], [1.71, 1.86, 34.3], [3.35, 1.83, 34.29], [1.54, 20.24, 33.31], [3.71, 18.0, 33.47], [0.87, 0.61, 33.38], [4.21, 0.62, 33.33], [0.34, 17.68, 33.21], [2.86, 19.19, 32.55], [0.67, 21.55, 32.53], [2.42, 21.57, 32.38], [1.22, 18.86, 32.23], [0.03, 1.84, 32.38], [2.53, 1.81, 31.96], [3.67, 20.66, 31.8], [0.07, 19.97, 31.88], [3.97, 16.59, 41.01], [1.34, 14.35, 40.94], [3.09, 12.08, 41.02], [1.66, 11.3, 41.08], [2.94, 13.73, 41.01], [0.3, 15.6, 40.58], [3.97, 10.71, 40.29], [0.61, 10.13, 40.65], [3.61, 15.13, 40.34], [1.66, 12.83, 40.3], [-0.5, 12.97, 39.19], [1.14, 16.62, 39.45], [2.8, 16.6, 39.65], [1.95, 12.92, 38.6], [3.82, 10.48, 38.55], [0.27, 15.37, 38.61], [3.61, 15.34, 38.58], [0.46, 10.51, 38.73], [2.93, 11.66, 37.74], [1.11, 14.2, 37.72], [2.84, 14.16, 37.73], [1.19, 11.63, 37.74], [-0.67, 16.62, 37.73], [1.86, 16.61, 36.85], [3.75, 12.93, 36.85], [0.31, 12.9, 36.85], [-0.63, 16.62, 36.03], [1.11, 14.16, 35.92], [2.91, 11.66, 35.94], [1.19, 11.65, 35.96], [2.85, 14.15, 35.94], [0.28, 15.36, 35.08], [3.74, 10.42, 35.15], [0.4, 10.47, 35.12], [3.63, 15.35, 35.1], [2.02, 12.92, 34.99], [-0.48, 12.74, 34.48], [1.15, 16.65, 34.32], [2.79, 16.64, 34.26], [2.03, 12.96, 33.21], [3.74, 10.26, 33.28], [0.29, 15.62, 33.23], [3.65, 15.42, 33.34], [0.38, 10.48, 33.37], [2.88, 11.53, 32.46], [1.16, 14.41, 32.31], [2.81, 14.33, 32.36], [1.2, 11.62, 32.45], [4.31, 16.7, 32.38], [2.07, 16.6, 31.97], [3.7, 12.95, 32.23], [0.33, 13.0, 32.16]], "largest_force_eV_per_A": 0.211}, "run_times": ["structure search with the learned potential PET-MAD and D3 (364 atoms): 1,737 s on 16 vCPUs (AMD EPYC).", "r²SCAN+rVV10 potentials and edges of a bulk crystal in our DFT code (26 atoms): 7 s on 16 vCPUs (AMD EPYC).", "HSE06 band edges of a bulk crystal in our DFT code (26 atoms): 28 s on 16 vCPUs (Intel Xeon).", "r²SCAN+rVV10 relaxation of a slab in our DFT code, 11 runs (156 to 364 atoms): 291 to 4,235 s each on 16 vCPUs (AMD EPYC, Intel Xeon).", "r²SCAN+rVV10 single point of a slab in our DFT code, 3 runs (364 atoms): 359 to 470 s each on 60 vCPUs (Intel Xeon).", "r²SCAN+rVV10 single point of a slab in our DFT code, 4 runs (156 to 208 atoms): 70 to 287 s each on 16 vCPUs (AMD EPYC, Intel Xeon)."]}